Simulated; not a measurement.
{"series": "Pairs of Y on a site of Hf with a defect on a site of Hf in zircon-type HfSiO4, at the charge -1", "what_changes": "the partner", "about": "These values are gathered from the members' own records, and the series may have further members that aren't given here. A pair of members is compared in the methods that have both. The methods disagree on it if two put it in opposite orders, each by more than any stated margin, and it's otherwise too close to tell if one is within that margin. Signs are counted likewise. A percentage is null where the mean size is within the margin. Agreement between methods doesn't show that they're right.", "quantities": [{"quantity": "the relaxation volume with the Fermi level tied to the valence band's edge, in Å³", "methods_and_checks": ["Plane-wave PAW DFT, from supercells' stresses, with each method on its own lattice. Against measurements, and as a share of their mean size, HSE06 missed the volumes of 12 dopants in Si, Ge, GaAs and diamond by 20% on average, the pressure shifts of 16 levels in Si, Ge, GaAs and InP by 19%, and the traceless dipoles of 6 defects in Si and diamond by 26%, with every clear sign right. Most of those levels' shifts are largely the band's own. No other host was checked, and so no oxide or nitride."], "members": [{"member": "La on a site of Hf", "HSE06": 26.6, "DD-r²SCAN": 26.5, "HSEsol": 25.3}, {"member": "Ti on a site of Hf", "HSE06": 2.2, "DD-r²SCAN": 2.2, "r²SCAN": 3.0, "HSEsol": 1.9}, {"member": "Y on a site of Hf", "HSE06": 18.5, "DD-r²SCAN": 18.5, "HSEsol": 17.5}], "agreement": {"margin": 0.7, "all methods": {"on_each_member's_sign": {"agree": 3, "disagree": 0}, "on_each_pair's_order": {"agree": 3, "disagree": 0}}, "DD-r²SCAN against HSE06": {"on_each_member's_sign": {"agree": 3, "disagree": 0}, "on_each_pair's_order": {"agree": 3, "disagree": 0}, "mean_difference": -0.0333, "mean_absolute_difference_as_percent_of_the_mean_size": 0.2, "mean_absolute_difference_in_changes_between_members_as_percent_of_their_mean_size": 0.4}, "HSEsol against HSE06": {"on_each_member's_sign": {"agree": 3, "disagree": 0}, "on_each_pair's_order": {"agree": 3, "disagree": 0}, "mean_difference": -0.867, "mean_absolute_difference_as_percent_of_the_mean_size": 5.5, "mean_absolute_difference_in_changes_between_members_as_percent_of_their_mean_size": 4.1}}}]}